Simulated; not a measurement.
{"formula": "KTi2V3O12", "space_group": "R-3c", "property": "effective masses", "method": {"name": "r²SCAN without spin–orbit coupling or phonons, as the bare bands' conductivity masses, averaged over each edge's carriers at 300 K", "program": "The DFT code and BoltzTraP2 26.3.1", "known_error": "In our tests against HSE06 with spin–orbit coupling, r²SCAN's mean masses were 8% off for the electrons of 12 semiconductors and 13% off for the holes of nine, which were mostly too light."}, "notes": ["A carrier's mass is the harmonic mean over directions.", "The distance to the next band is the least at one k-point, among the states within 0.1 eV of the edge.", "Coordinates of k are in the reciprocal axes of the conventional cell.", "The remaining notes are on the crystal's structure and ground state.", "In our tests on thirteen oxides of pentavalent V, the gap in r²SCAN was from 13% narrower than the measured one to 30% wider, and more often wider."], "structure": {"cell": {"a": 8.931, "c": 23.778}, "sites": [["K", "6b", 0, 0, 0], ["Ti", "12c", 0, 0, 0.1456], ["V", "18e", 0.2808, 0, 0.25], ["O", "36f", 0.0299, 0.1872, 0.9039], ["O", "36f", 0.0429, 0.1955, 0.1925]], "relaxed_in": "r²SCAN", "starting_structure": "a guess, made by putting other elements into another crystal's structure, and relaxing or resizing it with learned potentials"}, "values": {"electron_mass_mₑ": 1.5, "electron_masses_by_direction_mₑ": {"in the ab plane": 1.7, "along c": 1.3}, "electron_density_of_states_mass_mₑ": 6.8, "effective_density_of_conduction_states_at_300_K_per_cm3": 4.4e+20, "conduction_bottom_at": "zone-boundary point k = (0.5, 0, 0.5)", "distance_to_the_next_conduction_band_eV": 0.0, "hole_mass_mₑ": 2.4, "hole_masses_by_direction_mₑ": {"in the ab plane": 2.0, "along c": 3.7}, "hole_density_of_states_mass_mₑ": 2.4, "effective_density_of_valence_states_at_300_K_per_cm3": 9.2e+19, "valence_top_at": "Γ", "distance_to_the_next_valence_band_eV": 0.11}, "ground_state": {"method": "r²SCAN", "program": "dft", "energy_above_hull_meV_per_atom": 0, "magnetic_order": "none"}, "notes_on_the_results": {"notes": ["Two bands meet at the conduction bottom, to within 5 meV."]}, "run_times": {"this_property": ["r²SCAN single point with band energies, 6 runs (36 atoms, 16 k-points): from 11 s (bands at 17 k-points) to 81 s (bands at 320 k-points) on 16 vCPUs, summing to 4.2 min.", "r²SCAN single point with band energies (36 atoms, 16 k-points, bands at 1 k-point): 16 s on 4 vCPUs (Intel Xeon).", "BoltzTraP2, band interpolation and Boltzmann transport (36 atoms, 14 bands, 470 irreducible k-points): 12 s on 4 vCPUs (AMD EPYC).", "Together these used 69 vCPU-minutes."]}}